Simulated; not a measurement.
{"film": "amorphous In–Al oxide (In:Al = 2:1)", "defect": "one H in an oxygen vacancy", "series": "Single H atoms in oxygen vacancies in amorphous In–Al oxide (In:Al = 2:1), from site to site", "method": "Plane-wave PAW DFT in our DFT code, at the one k-point (¼, ¼, ¼) and at the film's own fixed lattice. r²SCAN found the structures, with the middle of a smooth cutoff at 330 eV in the searches and then at 540 eV. HSE06, DD-PBE0 and HISS are single points at those structures, at 510 eV. DD-PBE0 has 1/ε∞ = 0.284 of exact exchange, by the film's calculated ε∞, and HISS is a double range-separated hybrid. An even number of electrons was relaxed without spin, and then tested for a lower magnetic state in r²SCAN, but in the hybrids only at saddles with a narrow gap. \"HSE06, relaxed\" is no single point, but has each structure converged again in HSE06. At each charge DFT relaxed starting structures about the site, and for a full shell that stayed there a learned potential proposed more. The lowest form at the site was taken, which needn't be the lowest in the cell. Where hops were searched, it then settled, step by step, into any lower minimum that it reaches with its electrons kept, either over less than 0.2 eV or, if that minimum is no hop away, by a way no higher than its lowest hop. Values are for the settled form unless they say otherwise. Only forms with the H on metal were searched, and a hydroxyl beside trapped electrons may lie lower, as one did by 1.1 eV in r²SCAN in a cell of amorphous SnO₂. Further electrons count as the defect's if a metal within 4.2 Å of the H has a good share of them, so their trap may be a new bond beside it. Some starts at −1 moved metals, an O or the H by 1 to 3 Å to make room for one, and how fast such a form arises is unknown. The learned potential followed up only the first round of those starts, and only where that gave a new or lower form. A hop moves an O or H by over 1.5 Å to another site, or changes what an H is bonded to. It keeps any trapped electrons at every minimum and saddle on its way, and in r²SCAN has a barrier back of at least 0.15 eV. Its barrier is r²SCAN's highest saddle over the start, with no zero-point energy or correction for images. Where it has several, those within 0.1 eV of that one were tested too, and some lower ones, as where its prefactor is large. Its rate adds the waiting time over any of them that lengthens the wait by a quarter or more in some method. An untested one may still be the slowest. A rate is along that one way, and counts no time in any minimum but the start. A hop's end may fall further. A single hop may be undone, so these aren't the activation energies of diffusion. Climbing-image nudged elastic bands (NEBs) ran towards the likeliest neighbouring minima. A saddle was sought at each hump, and any that converged was relaxed down both sides, until saddles, or NEBs with no hump, joined the two ends, or a few rounds had run. The lowest hops found are given, with each sort of end in turn. Rates are from harmonic transition-state theory with quantum modes and no thermal expansion, times Skodje and Truhlar's tunnelling factor for a parabolic barrier. A prefactor is one saddle's rate divided by exp(−barrier/kT), so it includes the zero-point energy, which the barrier leaves out. Every method's rate has r²SCAN's prefactor, in which any other mode within 15 cm⁻¹ of zero counts as 15. The modes are the whole cell's, at the lower cutoff. Structures and charges are r²SCAN's. A metal counts as bonded to O and to H within 2.65 and 2.45 Å for In and 2.35 and 2.2 Å for Al. A bond to O is broken or made if it passes that by 0.15 Å on both sides. Coordinates are in Å from the O, the vacant site, the H or the middle of two H.", "film's_making": "The film is modelled by 6 cubic and periodic cells of 150 atoms, with no surface and no hydrogen of their own. They're fully oxidised (In at +3, Al at +3), so no cation dopes them, and they have no carriers. A learned potential cooled each from a melt, at 30 K/ps from 1,900 to 700 K, at no pressure. Its cations began mixed at random, and cells so small can't show whether they would separate. r²SCAN relaxed the cells to zero pressure, though a cube keeps a shear stress, mostly of 1 to 2 GPa, and aged them: it put a vacancy (neutral, and +2) or a proton at each O, or a hydride beside each metal atom, relaxed, undid that and relaxed again, and kept forms that were over 0.04 eV lower with no O–O or metal–metal bond. A wider search can still find lower ones. A sputtered or ALD film isn't made so, and its structure may differ.", "known_errors": "A random sample of defects was repeated, across some tens of amorphous oxides of In or Sn with various other cations. At the same structures, 55 r²SCAN barriers differed in VASP by 0.04 eV (root mean square; 5% of their mean). Against the RPA at the same structures, 227 barriers differed by 14% of their mean in r²SCAN, 8% in HSE06, 7% in DD-PBE0 and 18% in HISS (root mean squares). On average r²SCAN's were 7% lower, and HISS's 7% higher. The following tests are of the same methods in amorphous In–Ga–Zn oxides, and not in this film. At 34 sites r²SCAN's search was repeated with twice the effort and another seed. Of their 50 lowest barriers, 37 stayed within 0.05 eV. The rest moved by a median of 24%, and three several-fold, mostly as the defect began in another form. At the full cutoff and with opposite finite differences, 12 hops' r²SCAN prefactors moved by 0.08 of a decade (root mean square; 20%), but the harmonic approximation itself wasn't tested. Converged again in cells eight times as large, in r²SCAN at the lower cutoff, 61 barriers moved by 0.10 eV (root mean square; 12% of their mean), and most where the defect rearranges the film widely. Nine more had saddles whose filled level lay over r²SCAN's conduction edge or within 0.3 eV of it, and at least four of those ionised. Even with their electrons kept at the defect, the nine fell by 25% on average (17% in HSE06 at those structures), and two by over 75%.", "lab_check": "Nothing that this method gives for defects in this film has been checked against measurements. Against six measured amorphous oxides with Sn or Mg, HSE06's gaps were on average 31% too narrow, and HISS's and DD-PBE0's 12 and 15% off (root mean squares). What follows is of the same method in oxides of In, Ga and Zn alone. We found no measured barrier or rate that is known to be this defect's, so these values are unchecked. Models of films' anneals and transistors' drift that were built on like calculations have missed their tests against measurements.", "cell": {"atoms": "In40 Al20 O90", "side_Å": 12.34, "film's_density_g/cm³": 5.73}, "site": "cell 6, site 135 (In3Al), an O that was chosen at random, apart from its cell's others", "charges": [{"charge": "+1", "start": {"vacant_O_site_in_the_perfect_film": {"its_metals_(and_how_many_O_each_has)": "Al at 1.91 Å (5 O), In at 2.13 Å (5 O), In at 2.24 Å (5 O), In at 2.34 Å (6 O)", "Bader_charge_e": -1.41, "electron's_potential_energy_over_the_mean_at_O_eV": -0.06}, "hydrogen_is": "H on metal", "hydrogen": [{"nearest_O_Å": 2.606, "its_metals": "In at 1.78 Å (4 O)", "Bader_charge_e": -0.43}]}, "search": "36 relaxations at neighbouring places, 18 NEBs and 20 saddles", "hops": [{"hop": "from H on metal to a hydroxyl", "saddles_on_the_way": 1, "H_moves_Å": [2.29], "film's_change": {"furthest_move": "In by 0.22 Å"}, "saddle": {"its_unstable_mode_moves_most": "H", "hydrogen": [{"nearest_O_Å": 1.314, "next_O_Å": 2.63, "between_those_O_Å": 2.59, "nearest_O's_metals": "Al at 1.80 Å (5 O), Al at 1.88 Å (5 O), In at 2.23 Å (5 O)", "its_metals": "In at 1.92 Å (4 O)", "Bader_charge_e": 0.14}], "atoms_within_3.5_Å_of_the_moving_H_xyz": "H 0.00 0.00 0.00; O -0.02 -1.31 -0.05; In 0.19 1.91 -0.01; Al 1.43 -1.74 -1.17; In -0.50 -1.35 2.13; O 2.51 -0.76 -0.18; Al -0.99 -2.74 -0.57; O -1.44 0.35 2.72; O -1.07 2.61 -1.61; Al 2.75 -0.74 1.57; O 0.05 -2.27 -2.34; O 1.52 -1.69 2.39; O 2.20 2.28 -0.98; O -1.38 2.81 1.29", "imaginary_wavenumber_cm⁻¹": 1089}, "end": {"hydrogen_is": "a hydroxyl", "hydrogen": [{"nearest_O_Å": 0.992, "next_O_Å": 2.73, "between_those_O_Å": 2.57, "nearest_O's_metals": "Al at 1.83 Å (5 O), Al at 1.95 Å (5 O), In at 2.32 Å (5 O)", "Bader_charge_e": 0.53}], "trapped_electrons": {"of_the_highest_filled_level": "In with 4 O has 28% (and gains 0.86 e)"}}, "end_over_the_start_eV": {"r²SCAN": 0.67, "HSE06": 0.69, "DD-PBE0": 0.76, "HISS": 0.94, "HSE06, relaxed": 0.67}, "barrier_eV": {"r²SCAN": 0.93, "HSE06": 0.95, "DD-PBE0": 0.99, "HISS": 1.12, "HSE06, relaxed": 0.93}, "barrier's_range_across_methods": {"eV": 0.19, "percent_of_their_mean": 19}, "zero-point_change_eV": -0.07, "rates": {"100 °C": {"prefactor_THz": 760.0, "log10_of_the_rate_per_second": {"r²SCAN": 2.2, "HSE06": 2.0, "DD-PBE0": 1.5, "HISS": -0.3, "HSE06, relaxed": 2.3}, "range_in_decades": 2.6, "H's_rate_over_D's": 2.8}, "250 °C": {"prefactor_THz": 340.0, "log10_of_the_rate_per_second": {"r²SCAN": 5.5, "HSE06": 5.3, "DD-PBE0": 5.0, "HISS": 3.7, "HSE06, relaxed": 5.6}, "range_in_decades": 1.8, "H's_rate_over_D's": 2.0}, "400 °C": {"prefactor_THz": 250.0, "log10_of_the_rate_per_second": {"r²SCAN": 7.4, "HSE06": 7.3, "DD-PBE0": 7.0, "HISS": 6.0, "HSE06, relaxed": 7.4}, "range_in_decades": 1.4, "H's_rate_over_D's": 1.7}}}, {"hop": "from H on metal to a hydroxyl", "saddles_on_the_way": 1, "H_moves_Å": [1.86], "film's_change": {"furthest_move": "Al by 0.65 Å", "move_over_0.5_Å": "1 Al", "bonds_broken": "1 Al–O", "bonds_made": "1 Al–O"}, "saddle": {"its_unstable_mode_moves_most": "H", "hydrogen": [{"nearest_O_Å": 1.366, "next_O_Å": 2.27, "between_those_O_Å": 2.54, "nearest_O's_metals": "Al at 1.82 Å (4 O), Al at 1.83 Å (5 O), In at 2.22 Å (6 O)", "its_metals": "In at 1.90 Å (4 O)", "Bader_charge_e": 0.13}], "atoms_within_3.5_Å_of_the_moving_H_xyz": "H 0.00 0.00 0.00; O 0.97 -0.90 -0.34; In -1.02 1.59 -0.11; O -1.41 -1.75 -0.31; Al 1.46 -1.07 1.41; Al 0.02 -2.07 -1.38; O 1.01 2.01 -1.16; O 2.20 0.50 1.37; In 2.57 0.54 -0.92; O 0.17 -1.84 2.25; In -1.81 -1.64 1.80; O -0.05 0.11 -3.47", "imaginary_wavenumber_cm⁻¹": 1116}, "end": {"hydrogen_is": "a hydroxyl", "hydrogen": [{"nearest_O_Å": 0.979, "next_O_Å": 2.2, "between_those_O_Å": 2.52, "nearest_O's_metals": "Al at 1.82 Å (5 O), In at 2.14 Å (6 O)", "Bader_charge_e": 0.53}], "trapped_electrons": {"of_the_highest_filled_level": "In with 4 O has 27% (and gains 0.83 e), In with 4 O has 5% (and gains 0.14 e)", "closest_of_those_metals": "In–In at 3.37 Å, against 3.45 in the perfect film"}}, "end_over_the_start_eV": {"r²SCAN": 0.66, "HSE06": 0.64, "DD-PBE0": 0.7, "HISS": 0.9, "HSE06, relaxed": 0.67}, "barrier_eV": {"r²SCAN": 1.13, "HSE06": 1.11, "DD-PBE0": 1.15, "HISS": 1.26, "HSE06, relaxed": 1.11}, "barrier's_range_across_methods": {"eV": 0.15, "percent_of_their_mean": 13}, "zero-point_change_eV": -0.04, "rates": {"100 °C": {"prefactor_THz": 310.0, "log10_of_the_rate_per_second": {"r²SCAN": -0.8, "HSE06": -0.5, "DD-PBE0": -1.0, "HISS": -2.6, "HSE06, relaxed": -0.5}, "range_in_decades": 2.1, "H's_rate_over_D's": 2.6}, "250 °C": {"prefactor_THz": 170.0, "log10_of_the_rate_per_second": {"r²SCAN": 3.3, "HSE06": 3.5, "DD-PBE0": 3.2, "HISS": 2.1, "HSE06, relaxed": 3.5}, "range_in_decades": 1.5, "H's_rate_over_D's": 1.8}, "400 °C": {"prefactor_THz": 130.0, "log10_of_the_rate_per_second": {"r²SCAN": 5.7, "HSE06": 5.8, "DD-PBE0": 5.5, "HISS": 4.7, "HSE06, relaxed": 5.8}, "range_in_decades": 1.1, "H's_rate_over_D's": 1.6}}}, {"hop": "H moves among the metals", "saddles_on_the_way": 1, "H_moves_Å": [3.32], "film's_change": {"furthest_move": "O by 1.47 Å", "move_over_0.5_Å": "4 O and 2 In", "bonds_broken": "5 In–O", "bonds_made": "6 In–O and 1 Al–O"}, "saddle": {"its_unstable_mode_moves_most": "H", "hydrogen": [{"nearest_O_Å": 2.303, "its_metals": "In at 1.80 Å (5 O), In at 2.37 Å (5 O)", "Bader_charge_e": -0.46}], "atoms_within_3.5_Å_of_the_moving_H_xyz": "H 0.00 0.00 0.00; In 0.64 0.82 1.46; O -0.56 0.67 -2.13; In 1.13 -0.82 -1.92; O -0.16 -2.17 -0.94; Al 0.16 -2.40 0.78; O 0.83 -1.36 2.03; O 0.54 2.70 0.48; In -2.43 0.58 -1.29; O -1.36 1.39 2.45; O 2.89 0.74 1.04; In -0.02 2.76 -1.62; O -2.01 2.58 -0.59; O 2.95 0.13 -1.69; Al 3.06 1.47 -0.55", "imaginary_wavenumber_cm⁻¹": 375}, "end": {"hydrogen_is": "H on metal", "hydrogen": [{"nearest_O_Å": 2.447, "its_metals": "In at 1.81 Å (5 O), In at 1.98 Å (5 O)", "Bader_charge_e": -0.48}]}, "end_over_the_start_eV": {"r²SCAN": 1.36, "HSE06": 1.49, "DD-PBE0": 1.53, "HISS": 1.67, "HSE06, relaxed": 1.5}, "barrier_eV": {"r²SCAN": 1.81, "HSE06": 1.92, "DD-PBE0": 1.96, "HISS": 2.11, "HSE06, relaxed": 1.92}, "barrier's_range_across_methods": {"eV": 0.29, "percent_of_their_mean": 15}, "zero-point_change_eV": -0.08, "rates": {"100 °C": {"prefactor_THz": 230.0, "log10_of_the_rate_per_second": {"r²SCAN": -10.1, "HSE06": -11.6, "DD-PBE0": -12.1, "HISS": -14.1, "HSE06, relaxed": -11.6}, "range_in_decades": 4.0, "H's_rate_over_D's": 1.4}, "250 °C": {"prefactor_THz": 160.0, "log10_of_the_rate_per_second": {"r²SCAN": -3.3, "HSE06": -4.3, "DD-PBE0": -4.7, "HISS": -6.1, "HSE06, relaxed": -4.3}, "range_in_decades": 2.8, "H's_rate_over_D's": 1.3}, "400 °C": {"prefactor_THz": 130.0, "log10_of_the_rate_per_second": {"r²SCAN": 0.5, "HSE06": -0.3, "DD-PBE0": -0.6, "HISS": -1.7, "HSE06, relaxed": -0.2}, "range_in_decades": 2.2, "H's_rate_over_D's": 1.3}}}]}], "note_on_the_runs": "A run of rough relaxations has up to four, with the time of all and the steps of the longest.", "run_times": ["rough r²SCAN relaxations of a search, in our DFT code, 9 runs (150 atoms): 391 to 696 s each on 4 vCPUs (AMD EPYC, AMD EPYC 9755, Intel Xeon).", "rough r²SCAN bands, with their saddles and descents, in our DFT code, 18 runs (150 atoms): 507 to 2,237 s each on 4 vCPUs (AMD EPYC, AMD EPYC 9755, Intel Xeon).", "r²SCAN saddle search and single point, in our DFT code, 3 runs (150 atoms): 156 to 207 s each on 8 vCPUs (AMD EPYC, AMD EPYC 9755).", "single points in HSE06, DD-PBE0, HISS, with the search for lower states, in our DFT code, 6 runs (150 atoms): 33 to 51 s each on one H100.", "HSE06 saddle search and single point, in our DFT code, 3 runs (150 atoms): 29 to 74 s each on one H100.", "r²SCAN relaxation and single point, in our DFT code, 3 runs (150 atoms): 145 to 161 s each on 8 vCPUs (AMD EPYC 9755).", "HSE06 relaxation and single point, in our DFT code, 3 runs (150 atoms): 19 to 22 s each on one H100.", "the whole cell's rough r²SCAN force constants, by finite differences, in our DFT code, 4 runs (150 atoms): 119 to 144 s each on one H100."]}